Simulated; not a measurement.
{"series": "Adsorption of SiH4 on fluorinated crystalline oxides, beyond DFT", "what_changes": "the oxide", "about": "These values are gathered from the members' own records, and the series may have further members that aren't given here. A pair of members is compared in the methods that have both. The methods disagree on it if two put it in opposite orders, each by more than any stated margin, and it's otherwise too close to tell if one is within that margin. Signs are counted likewise. A percentage is null where the mean size is within the margin. Agreement between methods doesn't show that they're right.", "quantities": [{"quantity": "adsorption energy, in eV", "methods_and_checks": ["Plane-wave PAW DFT, with one adsorbate in a periodic slab's cell. A learned potential proposed the poses, r²SCAN+rVV10 relaxed the best, and the other functionals took its lowest structure, which they relaxed again on metals and left as it was elsewhere, so another form may be lower in them. Each value is for the lowest structure found in which the adsorbate stays whole, counted from the clean slab and the free adsorbate, and is negative for binding. A member that reacted in every start, or in effect in its lowest structure, is missing. Reactions weren't searched for and no barrier was calculated, so a member with no remark on a lower product may be only metastable too. Members can also differ in their cell, as each one's coverage shows, and unlike surfaces in their slab's thickness and in how fully they're ended. The methods beyond DFT are single points on r²SCAN+rVV10's structures. The RPA takes the whole slab and PBEsol's orbitals, and rSE adds renormalised single excitations. A CCSD(T)-corrected value is RPA+rSE's on the slab, or failing that r²SCAN+rVV10's, plus CCSD(T)'s difference from it on a capped cluster."], "members": [{"member": "fluorinated α-Al₂O₃(0001), with 15.3 bridging F per nm²", "note": "0.7 per nm²; no bond to the surface; in r²SCAN+rVV10 its class is unchecked against measurements; in RPA+rSE its class is unchecked against measurements", "RPA+rSE": -0.14, "RPA": -0.1, "r²SCAN+rVV10": -0.16, "rev-vdW-DF2": -0.16, "RPBE-D3": -0.19, "HSE06-D3": -0.23, "ωB97M-V": -0.18}, {"member": "α-cristobalite SiO₂(101) with 4.9 F per nm²", "note": "0.6 per nm²; no bond to the surface; in r²SCAN+rVV10 its class is unchecked against measurements; in CCSD(T) its class is unchecked against measurements", "CCSD(T)-corrected": -0.16, "RPA+rSE": -0.18, "RPA": -0.12, "r²SCAN+rVV10": -0.2, "rev-vdW-DF2": -0.18, "RPBE-D3": -0.19, "HSE06-D3": -0.24, "ωB97M-V": -0.22}, {"member": "fluorinated anatase TiO₂(101), with 5.2 terminal F and 5.2 bridging F per nm²", "note": "0.9 per nm²; no bond to the surface; in r²SCAN+rVV10 its class is unchecked against measurements; in RPA+rSE its class is unchecked against measurements", "RPA+rSE": -0.2, "RPA": -0.14, "r²SCAN+rVV10": -0.19, "rev-vdW-DF2": -0.15, "RPBE-D3": -0.2, "HSE06-D3": -0.26, "ωB97M-V": -0.2}, {"member": "fluorinated wurtzite ZnO(10-10), with 11.9 F per nm²", "note": "0.7 per nm²; H partly bonded to the surface's Zn at 2.08 Å; counted from a metastable form of the clean slab; in r²SCAN+rVV10 its class is unchecked against measurements; in RPA+rSE its class is unchecked against measurements; a value beyond DFT has a doubt", "RPA+rSE": -0.31, "RPA": -0.15, "r²SCAN+rVV10": -0.37, "rev-vdW-DF2": -0.24, "RPBE-D3": -0.26, "HSE06-D3": -0.34, "ωB97M-V": -0.33}, {"member": "fluorinated β-Ga₂O₃(010), with 2.9 terminal F and 8.7 bridging F per nm²", "note": "0.7 per nm²; H bonded to the surface's Ga at 1.82 Å; counted from a metastable form of the clean slab; in r²SCAN+rVV10 its class is unchecked against measurements; in RPA+rSE its class is unchecked against measurements", "RPA+rSE": -0.56, "RPA": -0.44, "r²SCAN+rVV10": -0.64, "rev-vdW-DF2": -0.53, "RPBE-D3": -0.43, "HSE06-D3": -0.62, "ωB97M-V": -0.59}, {"member": "fluorinated bixbyite Y₂O₃(111), with 3.1 bridging F per nm²", "note": "0.5 per nm²; Si bonded to the surface's O at 1.80 Å; in r²SCAN+rVV10 its class is unchecked against measurements; in RPA+rSE its class is unchecked against measurements", "RPA+rSE": -0.58, "RPA": -0.43, "r²SCAN+rVV10": -0.67, "rev-vdW-DF2": -0.41, "RPBE-D3": -0.18, "HSE06-D3": -0.79, "ωB97M-V": -0.64}, {"member": "fluorinated monoclinic ZrO₂(-111), with 18.0 F per nm²", "note": "0.8 per nm²; H partly bonded to the surface's Zr at 2.45 Å; counted from a metastable form of the clean slab; in r²SCAN+rVV10 its class is unchecked against measurements; in RPA+rSE its class is unchecked against measurements", "RPA+rSE": -0.31, "RPA": -0.22, "r²SCAN+rVV10": -0.31, "rev-vdW-DF2": -0.23, "RPBE-D3": -0.18, "HSE06-D3": -0.38, "ωB97M-V": -0.34}, {"member": "fluorinated rutile SnO₂(110), with 4.7 terminal F and 4.7 bridging F per nm²", "note": "0.8 per nm²; no bond to the surface; the search also met a lower product of a reaction, at -1.65 eV in r²SCAN+rVV10; that product may have a partly filled band, so its energy may depend more than usual on the coverage; in r²SCAN+rVV10 its class is unchecked against measurements; its own record has a doubt; in RPA+rSE its class is unchecked against measurements; a value beyond DFT has a doubt", "RPA+rSE": -0.22, "RPA": -0.09, "r²SCAN+rVV10": -0.22, "rev-vdW-DF2": -0.19, "RPBE-D3": -0.18, "HSE06-D3": -0.26, "ωB97M-V": -0.23}, {"member": "fluorinated monoclinic HfO₂(-111), with 18.3 F per nm²", "note": "0.8 per nm²; H partly bonded to the surface's Hf at 2.41 Å; counted from a metastable form of the clean slab; in r²SCAN+rVV10 its class is unchecked against measurements; in RPA+rSE its class is unchecked against measurements", "RPA+rSE": -0.32, "RPA": -0.22, "r²SCAN+rVV10": -0.31, "rev-vdW-DF2": -0.22, "RPBE-D3": -0.15, "HSE06-D3": -0.37, "ωB97M-V": -0.34}], "agreement": {"margin": 0.05, "all methods": {"on_each_member's_sign": {"agree": 9, "disagree": 0}, "on_each_pair's_order": {"agree": 7, "disagree": 4, "too_close_to_tell": 25}}, "RPA against RPA+rSE": {"on_each_member's_sign": {"agree": 9, "disagree": 0}, "on_each_pair's_order": {"agree": 23, "disagree": 0, "too_close_to_tell": 13}, "mean_difference": 0.101, "mean_absolute_difference_as_percent_of_the_mean_size": 32.3, "mean_absolute_difference_in_changes_between_members_as_percent_of_their_mean_size": 28.5}, "r²SCAN+rVV10 against RPA+rSE": {"on_each_member's_sign": {"agree": 9, "disagree": 0}, "on_each_pair's_order": {"agree": 27, "disagree": 0, "too_close_to_tell": 9}, "mean_difference": -0.0278, "mean_absolute_difference_as_percent_of_the_mean_size": 10.3, "mean_absolute_difference_in_changes_between_members_as_percent_of_their_mean_size": 25.1}, "rev-vdW-DF2 against RPA+rSE": {"on_each_member's_sign": {"agree": 9, "disagree": 0}, "on_each_pair's_order": {"agree": 21, "disagree": 0, "too_close_to_tell": 15}, "mean_difference": 0.0567, "mean_absolute_difference_as_percent_of_the_mean_size": 19.5, "mean_absolute_difference_in_changes_between_members_as_percent_of_their_mean_size": 37.2}, "RPBE-D3 against RPA+rSE": {"on_each_member's_sign": {"agree": 9, "disagree": 0}, "on_each_pair's_order": {"agree": 11, "disagree": 1, "too_close_to_tell": 24}, "mean_difference": 0.0956, "mean_absolute_difference_as_percent_of_the_mean_size": 34.8, "mean_absolute_difference_in_changes_between_members_as_percent_of_their_mean_size": 83.3}, "HSE06-D3 against RPA+rSE": {"on_each_member's_sign": {"agree": 9, "disagree": 0}, "on_each_pair's_order": {"agree": 26, "disagree": 0, "too_close_to_tell": 10}, "mean_difference": -0.0744, "mean_absolute_difference_as_percent_of_the_mean_size": 23.8, "mean_absolute_difference_in_changes_between_members_as_percent_of_their_mean_size": 28.2}, "ωB97M-V against RPA+rSE": {"on_each_member's_sign": {"agree": 9, "disagree": 0}, "on_each_pair's_order": {"agree": 26, "disagree": 0, "too_close_to_tell": 10}, "mean_difference": -0.0278, "mean_absolute_difference_as_percent_of_the_mean_size": 8.9, "mean_absolute_difference_in_changes_between_members_as_percent_of_their_mean_size": 11.8}}}]}